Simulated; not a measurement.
{"formula": "NiAl2S4", "space_group": "Imma", "property": "Bader charges", "method": {"name": "r²SCAN, with Bader's analysis of the density", "program": "our DFT code", "known_error": "In our tests on over 100 crystals, our DFT code's and VASP's mean charges of an element differed by 0.01 e in the median, and by about 0.3 e at most, in perchlorates, where our DFT code's match a calculation with all the electrons."}, "notes": ["A Bader charge is not an oxidation state: in a salt it's usually smaller, and in an alloy it also counts how the atoms share the space.", "Our own script averages the atoms' charges, and gives any maximum of the density on a bond between two like atoms of a non-metal or metalloid to those atoms.", "The remaining notes are on the crystal's structure and ground state.", "r²SCAN can choose the wrong magnetic order, or give one to a crystal that really has none."], "caution": "The crystal's structure or ground state is in some doubt; see the notes after the results.", "structure": {"cell": {"a": 6.957, "b": 7.23, "c": 9.727}, "sites": [["Ni", "4e", 0, 0.25, 0.6376], ["Al", "4a", 0, 0, 0], ["Al", "4c", 0.25, 0.25, 0.25], ["S", "8h", 0, 0.0236, 0.2467], ["S", "8i", 0.2345, 0.25, 0.0027]], "relaxed_in": "r²SCAN", "starting_structure": "a guess, made by putting other elements into another crystal's structure, and relaxing or resizing it with learned potentials"}, "values": {"mean_charges_e": {"Ni": 0.87, "Al": 2.37, "S": -1.4}, "mean_basin_volumes_Å3": {"Ni": 13.2, "Al": 4.5, "S": 25.0}}, "ground_state": {"method": "r²SCAN", "program": "our DFT code", "energy_above_hull_meV_per_atom": 28, "magnetic_order": "antiferromagnetic", "kind_of_order_is_decided_in_this_method": false}, "notes_on_the_results": {"notes": ["The remaining notes are on the crystal's structure and ground state.", "The crystal's relaxation began in space group Fd-3m with 14 atoms in the primitive cell, and didn't keep that symmetry.", "The magnetic order is undecided, since the states that were compared may fill their orbitals differently.", "Without a U, the gap in r²SCAN of a compound with moments on an open d shell can be several times too narrow."]}, "run_times": {"this_property": ["Our DFT code, r²SCAN single point with Bader charges (28 atoms, 90 k-points, spin-polarised): 34 s on 16 vCPUs (AMD EPYC)."]}}